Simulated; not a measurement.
{"material": "F-43m AlP(110) on P2₁3 RuSi(110)", "family": "junctions of semiconductors and insulators", "design": {"substrate": "RuSi", "film": "AlP", "fit": 1}, "method": "One abrupt interface between two stoichiometric slabs in vacuum, at 0 K, with the film strained to the substrate. Indices are on the axes of each space group's standard setting. Each crystal was relaxed beforehand in r²SCAN+rVV10 in VASP. The learned potential PET-MAD ranked its faces and endings, and with D3 chose the arrangement, and but for magnetic metals and some other magnets set the film's thinning and inner displacements and each slab's far face, which DFT holds as they are. r²SCAN+rVV10 in our DFT code (PAW, 480 eV, dipole correction) relaxed up to 6 Å on each side of the interface, and the same atoms of each slab alone, for up to three pairs of endings. The values are those of the pair with the highest work of separation less the cost of its two cuts, which is the potential's less what the bare slabs gain in DFT. Band edges are those of the unstrained bulk crystals in HSE06, plus any spin–orbit shift from r²SCAN in VASP, lined up by the atoms' potentials in each slab's middle, and followed to the interface along any field there.", "check_against_measurements": {"summary": "The valence offsets were compared with published measurements on 103 pairs, whatever face was measured, and the conduction offsets on 40, many of them derived from measured gaps. They were 0.91 and 0.93 eV off (root mean square). Half of the valence offsets were within 0.38 eV, but 19 missed by over 1 eV, and the worst by 3.9 eV. Sorted afterwards, those with a face that is said to be made neutral by a partly filled plane, or with a warning of a field, did no better than predicting no change, and those with a gap of over 6 eV were about 1.2 eV off. The work and the dipole are unchecked. About a fifth of the library was added after this comparison: most of its magnets, ordered alloys and semimetals, every crystal of over 24 atoms, and those with Pr, Nd or a noble gas.", "properties": {"valence offset": {"bar": "missed, with a mean error in a change of 0.92 eV, against a bar of 0.35 and 1.76 for predicting no change", "least_change_taken_as_resolved": "0.95 eV"}, "conduction offset": {"bar": "missed, with a mean error in a change of 0.70 eV, against a bar of 0.35 and 1.42 for predicting no change", "least_change_taken_as_resolved": "0.95 eV"}}}, "known_limit": "Our DFT code often warns that a k-mesh, which is shifted off Γ, lacks the crystal's symmetry. For 107 bulk crystals with that warning, the HSE06 gaps were within 0.1 eV of VASP's. Its effect on the slabs is untested.", "warnings": ["Nothing tests how far the two crystals would react in time, or whether this interface could be grown. Other faces, endings or oxygen contents can give very different values."], "caution": "Some of these results are doubtful; see the notes after them.", "substrate": {"formula": "RuSi", "space_group": "P2_13", "lattice_lengths_A": [4.701, 4.701, 4.701], "face": "(110)", "cells_in_the_ending": 1, "outer_planes_before_relaxing": "Si, RuSi at 0.6 Å, Ru₂ at 1.4 Å, RuSi at 2.2 Å", "on_the_relaxed_bare_face": "each element's outermost atom lies at a depth of 0.0 Å for Si and 0.5 Å for Ru", "hse06_gap_eV": 0.7, "r2scan_rvv10_gap_without_spin_orbit_coupling_eV": 0.3, "spin_orbit_coupling_included": true, "bare_ionisation_energy_eV": 5.52, "bare_electron_affinity_eV": 4.82}, "film": {"formula": "AlP", "space_group": "F-43m", "lattice_lengths_A": [5.464, 5.464, 5.464], "face": "(110)", "cells_in_the_ending": 1, "outer_planes_before_relaxing": "AlP, AlP at 1.9 Å", "on_the_relaxed_bare_face": "each element's outermost atom lies at a depth of 0.0 Å for P and 0.6 Å for Al", "note": "The lattice lengths are the unstrained crystal's, and the bare levels the strained film's.", "hse06_gap_eV": 2.27, "r2scan_rvv10_gap_without_spin_orbit_coupling_eV": 1.86, "spin_orbit_coupling_included": false, "bare_ionisation_energy_eV": 6.25, "bare_electron_affinity_eV": 3.99}, "fit": "3 cells of AlP(110) on 2 of RuSi(110), with [1-1-2] along [1-10], in 62.5 Å² and 172 atoms; the film is strained by −0.6% and −0.6% in the plane and +0.5% along its normal", "values": {"valence_offset_eV": -1.27, "conduction_offset_eV": 0.3, "work_of_separation_J_per_m2": 2.1, "shortest_distance_across_A": 2.16, "interface_dipole_eV": -0.53, "alignment": "straddling (type I), with the lower conduction edge in RuSi and the higher valence edge in RuSi"}, "standard_errors": {}, "definitions": {"valence_offset_eV": "The film's valence edge less the substrate's.", "conduction_offset_eV": "The film's conduction edge less the substrate's.", "work_of_separation_J_per_m2": "The energy to part the interface into two relaxed slabs, with the film still strained.", "shortest_distance_across_A": "The shortest distance between an atom of the substrate and one of the film.", "interface_dipole_eV": "How far joining raises the film's levels against the substrate's, from where a common vacuum level puts them."}, "search": ["the learned potential PET-MAD, with D3's dispersion, relaxed 32 placings, and has a work of separation of 2.23 J/m² for this one", "RuSi ends, before relaxing and in one cell of its face, in Si, RuSi at 0.6 Å, Ru₂ at 1.4 Å, RuSi at 2.2 Å", "AlP ends, before relaxing and in one cell of its face, in AlP, AlP at 1.9 Å"], "other_endings": [], "bonding": "shortest distance across 2.16 Å (P–Si, the film's atom first); contacts within 1.17 times their covalent radii and 0.7 Å of both atoms' shortest: P–Si 4.8 per nm² at 2.16–2.53 Å, Al–Ru 9.6 per nm² at 2.40–2.84 Å, P–Ru 6.4 per nm² at 2.47–2.62 Å, Al–Si 3.2 per nm² at 2.59–2.66 Å", "structure": {"cell_A": [[0.0, 6.648, 0.0], [-9.402, 0.0, 0.0], [0.0, 0.0, 56.0]], "symbols": "Si Ru Si Ru Ru Ru Si Si Si Ru Si Ru Ru Ru Si Si Si Ru Si Ru Ru Ru Si Si Si Ru Si Ru Ru Ru Si Si Si Ru Si Ru Ru Ru Si Si Si Ru Si Ru Ru Ru Si Si Si Ru Si Ru Ru Ru Si Si Si Ru Si Ru Ru Ru Si Si Si Ru Si Ru Ru Ru Si Si Si Ru Si Ru Ru Ru Si Si Si Ru Si Ru Ru Ru Si Si Si Ru Si Ru Ru Ru Si Si Si Ru Si Ru Ru Ru Si Si Si Ru Si Ru Ru Ru Si Si Al P Al P Al P Al P Al P Al P Al P Al P Al P Al P Al P Al P Al P Al P Al P Al P Al P Al P Al P Al P Al P Al P Al P Al P Al P Al P Al P Al P Al P Al P", "substrate_atoms": 112, "positions_from_the_learned_potential_A": [[-1.86, 3.23, 7.32], [-4.18, 2.63, 7.84], [-2.81, 0.64, 7.99], [-0.48, 0.1, 8.59], [-2.8, 5.0, 8.71], [-1.78, 2.42, 9.53], [-0.39, 4.45, 9.26], [-4.26, 1.73, 10.06], [-1.91, 6.61, 10.51], [-4.16, 5.86, 11.1], [-2.75, 3.95, 11.1], [-0.56, 3.34, 11.91], [-2.9, 1.66, 11.99], [-1.79, 5.78, 12.76], [-0.41, 1.08, 12.76], [-4.29, 4.99, 13.34], [-1.94, 3.32, 13.84], [-4.14, 2.53, 14.42], [-2.76, 0.58, 14.42], [-0.56, 0.0, 15.22], [-2.92, 4.99, 15.29], [-1.79, 2.46, 16.08], [-0.41, 4.4, 16.08], [-4.29, 1.66, 16.67], [-1.94, 0.0, 17.16], [-4.14, 5.85, 17.75], [-2.76, 3.91, 17.75], [-0.56, 3.32, 18.55], [-2.92, 1.66, 18.61], [-1.79, 5.78, 19.41], [-0.41, 1.08, 19.41], [-4.29, 4.99, 19.99], [-1.94, 3.32, 20.49], [-4.14, 2.53, 21.07], [-2.76, 0.58, 21.07], [-0.56, 0.0, 21.87], [-2.92, 4.99, 21.93], [-1.79, 2.46, 22.73], [-0.41, 4.4, 22.73], [-4.29, 1.66, 23.32], [-1.94, 0.0, 23.81], [-4.14, 5.85, 24.4], [-2.76, 3.91, 24.4], [-0.58, 3.34, 25.15], [-2.9, 1.65, 25.23], [-1.82, 5.76, 26.07], [-0.46, 1.08, 26.01], [-4.21, 5.02, 26.67], [-1.88, 3.34, 27.19], [-4.05, 2.49, 27.66], [-2.76, 0.52, 27.83], [-0.49, 0.03, 28.47], [-2.89, 4.96, 28.75], [-1.74, 2.4, 29.56], [-0.43, 4.45, 29.26], [-4.45, 1.72, 29.78], [-6.56, 3.23, 7.32], [-8.88, 2.63, 7.84], [-7.51, 0.64, 7.99], [-5.18, 0.1, 8.59], [-7.5, 5.0, 8.71], [-6.48, 2.42, 9.53], [-5.09, 4.45, 9.26], [-8.96, 1.73, 10.06], [-6.61, 6.61, 10.51], [-8.86, 5.86, 11.1], [-7.45, 3.95, 11.1], [-5.26, 3.34, 11.91], [-7.6, 1.66, 11.99], [-6.49, 5.78, 12.76], [-5.11, 1.08, 12.76], [-8.99, 4.99, 13.34], [-6.64, 3.32, 13.84], [-8.84, 2.53, 14.42], [-7.46, 0.58, 14.42], [-5.27, 0.0, 15.22], [-7.62, 4.99, 15.29], [-6.49, 2.46, 16.08], [-5.11, 4.4, 16.08], [-8.99, 1.66, 16.67], [-6.64, 0.0, 17.16], [-8.84, 5.85, 17.75], [-7.46, 3.91, 17.75], [-5.27, 3.32, 18.55], [-7.62, 1.66, 18.61], [-6.49, 5.78, 19.41], [-5.11, 1.08, 19.41], [-8.99, 4.99, 19.99], [-6.64, 3.32, 20.49], [-8.84, 2.53, 21.07], [-7.46, 0.58, 21.07], [-5.27, 0.0, 21.87], [-7.62, 4.99, 21.93], [-6.49, 2.46, 22.73], [-5.11, 4.4, 22.73], [-8.99, 1.66, 23.32], [-6.64, 0.0, 23.81], [-8.84, 5.85, 24.4], [-7.46, 3.91, 24.4], [-5.23, 3.33, 25.18], [-7.62, 1.66, 25.27], [-6.47, 5.76, 26.04], [-5.11, 1.06, 26.03], [-8.99, 5.02, 26.64], [-6.72, 3.34, 27.0], [-8.94, 2.62, 27.64], [-7.53, 0.54, 27.68], [-5.33, 6.57, 28.59], [-7.55, 4.92, 28.61], [-6.59, 2.33, 29.14], [-5.15, 4.21, 29.05], [-8.82, 1.65, 29.78], [-4.5, 2.74, 48.07], [-3.58, 4.75, 48.68], [-4.26, 5.73, 46.64], [-3.49, 1.3, 46.54], [-4.27, 2.42, 44.6], [-3.5, 4.65, 44.64], [-4.26, 5.73, 42.69], [-3.48, 1.3, 42.68], [-4.26, 2.4, 40.74], [-3.48, 4.63, 40.74], [-4.26, 5.73, 38.8], [-3.48, 1.3, 38.8], [-4.26, 2.4, 36.86], [-3.48, 4.63, 36.86], [-4.3, 5.77, 34.96], [-3.45, 1.31, 34.98], [-4.25, 2.54, 33.17], [-3.52, 4.74, 33.01], [-4.03, 5.79, 30.88], [-3.12, 1.46, 31.44], [-7.64, 0.52, 48.07], [-6.71, 2.53, 48.68], [-7.4, 3.51, 46.64], [-6.62, 5.74, 46.54], [-7.41, 0.2, 44.6], [-6.63, 2.43, 44.64], [-7.4, 3.51, 42.69], [-6.62, 5.74, 42.68], [-7.4, 0.19, 40.74], [-6.62, 2.41, 40.74], [-7.4, 3.51, 38.8], [-6.62, 5.74, 38.8], [-7.4, 0.19, 36.86], [-6.62, 2.41, 36.86], [-7.38, 3.53, 34.93], [-6.65, 5.78, 34.84], [-7.35, 0.23, 32.82], [-6.59, 2.47, 32.98], [-7.39, 3.6, 31.04], [-6.52, 5.87, 30.78], [-1.37, 4.95, 48.07], [-0.44, 0.32, 48.68], [-1.13, 1.29, 46.64], [-0.35, 3.52, 46.54], [-1.14, 4.63, 44.6], [-0.36, 0.22, 44.64], [-1.13, 1.3, 42.69], [-0.35, 3.52, 42.68], [-1.13, 4.62, 40.74], [-0.35, 0.2, 40.74], [-1.13, 1.3, 38.8], [-0.35, 3.52, 38.8], [-1.13, 4.62, 36.86], [-0.35, 0.2, 36.86], [-1.1, 1.23, 34.86], [-0.33, 3.44, 34.99], [-1.18, 4.56, 33.16], [-0.31, 0.08, 32.88], [-1.38, 6.64, 30.71], [-0.4, 3.43, 31.27]], "relaxed_positions_A": [[-1.86, 3.23, 7.32], [-4.18, 2.63, 7.84], [-2.81, 0.64, 7.99], [-0.48, 0.1, 8.59], [-2.8, 5.0, 8.71], [-1.78, 2.42, 9.53], [-0.39, 4.45, 9.26], [-4.26, 1.73, 10.06], [-1.91, 6.61, 10.51], [-4.16, 5.86, 11.1], [-2.75, 3.95, 11.1], [-0.56, 3.34, 11.91], [-2.9, 1.66, 11.99], [-1.79, 5.78, 12.76], [-0.41, 1.08, 12.76], [-4.29, 4.99, 13.34], [-1.94, 3.32, 13.84], [-4.14, 2.53, 14.42], [-2.76, 0.58, 14.42], [-0.56, 0.0, 15.22], [-2.92, 4.99, 15.29], [-1.79, 2.46, 16.08], [-0.41, 4.4, 16.08], [-4.29, 1.66, 16.67], [-1.94, 0.0, 17.16], [-4.14, 5.85, 17.75], [-2.76, 3.91, 17.75], [-0.56, 3.32, 18.55], [-2.92, 1.66, 18.61], [-1.79, 5.78, 19.41], [-0.41, 1.08, 19.41], [-4.29, 4.99, 19.99], [-1.94, 3.32, 20.49], [-4.14, 2.53, 21.07], [-2.76, 0.58, 21.07], [-0.56, 0.0, 21.87], [-2.92, 4.99, 21.93], [-1.79, 2.46, 22.73], [-0.41, 4.4, 22.73], [-4.29, 1.66, 23.32], [-1.94, 0.0, 23.81], [-4.14, 5.85, 24.4], [-2.76, 3.91, 24.4], [-0.58, 3.35, 25.16], [-2.9, 1.65, 25.23], [-1.81, 5.77, 26.07], [-0.45, 1.08, 26.01], [-4.26, 5.01, 26.68], [-1.89, 3.33, 27.18], [-4.06, 2.48, 27.67], [-2.76, 0.51, 27.85], [-0.52, 0.04, 28.51], [-2.92, 4.93, 28.7], [-1.72, 2.43, 29.53], [-0.45, 4.47, 29.31], [-4.46, 1.73, 29.83], [-6.56, 3.23, 7.32], [-8.88, 2.63, 7.84], [-7.51, 0.64, 7.99], [-5.18, 0.1, 8.59], [-7.5, 5.0, 8.71], [-6.48, 2.42, 9.53], [-5.09, 4.45, 9.26], [-8.96, 1.73, 10.06], [-6.61, 6.61, 10.51], [-8.86, 5.86, 11.1], [-7.45, 3.95, 11.1], [-5.26, 3.34, 11.91], [-7.6, 1.66, 11.99], [-6.49, 5.78, 12.76], [-5.11, 1.08, 12.76], [-8.99, 4.99, 13.34], [-6.64, 3.32, 13.84], [-8.84, 2.53, 14.42], [-7.46, 0.58, 14.42], [-5.27, 0.0, 15.22], [-7.62, 4.99, 15.29], [-6.49, 2.46, 16.08], [-5.11, 4.4, 16.08], [-8.99, 1.66, 16.67], [-6.64, 0.0, 17.16], [-8.84, 5.85, 17.75], [-7.46, 3.91, 17.75], [-5.27, 3.32, 18.55], [-7.62, 1.66, 18.61], [-6.49, 5.78, 19.41], [-5.11, 1.08, 19.41], [-8.99, 4.99, 19.99], [-6.64, 3.32, 20.49], [-8.84, 2.53, 21.07], [-7.46, 0.58, 21.07], [-5.27, 0.0, 21.87], [-7.62, 4.99, 21.93], [-6.49, 2.46, 22.73], [-5.11, 4.4, 22.73], [-8.99, 1.66, 23.32], [-6.64, 0.0, 23.81], [-8.84, 5.85, 24.4], [-7.46, 3.91, 24.4], [-5.25, 3.32, 25.19], [-7.62, 1.66, 25.25], [-6.5, 5.78, 26.05], [-5.09, 1.05, 26.04], [-9.01, 5.01, 26.65], [-6.71, 3.35, 27.04], [-8.91, 2.56, 27.62], [-7.5, 0.54, 27.72], [-5.32, 6.58, 28.61], [-7.6, 4.95, 28.59], [-6.56, 2.37, 29.17], [-5.14, 4.21, 29.19], [-8.78, 1.69, 29.8], [-4.46, 2.79, 48.14], [-3.53, 4.8, 48.75], [-4.21, 5.78, 46.71], [-3.44, 1.36, 46.61], [-4.23, 2.47, 44.67], [-3.45, 4.7, 44.71], [-4.22, 5.78, 42.75], [-3.44, 1.36, 42.75], [-4.22, 2.46, 40.81], [-3.44, 4.68, 40.81], [-4.22, 5.78, 38.87], [-3.44, 1.36, 38.87], [-4.22, 2.46, 36.93], [-3.44, 4.68, 36.93], [-4.26, 5.81, 35.01], [-3.41, 1.36, 35.03], [-4.21, 2.57, 33.2], [-3.48, 4.79, 33.04], [-4.0, 5.8, 30.89], [-3.06, 1.48, 31.46], [-7.59, 0.57, 48.14], [-6.66, 2.59, 48.75], [-7.35, 3.56, 46.71], [-6.57, 5.79, 46.61], [-7.36, 0.26, 44.67], [-6.59, 2.48, 44.71], [-7.35, 3.57, 42.75], [-6.57, 5.79, 42.75], [-7.35, 0.24, 40.81], [-6.57, 2.47, 40.81], [-7.35, 3.57, 38.87], [-6.57, 5.79, 38.87], [-7.35, 0.24, 36.93], [-6.57, 2.47, 36.93], [-7.33, 3.58, 34.99], [-6.61, 5.83, 34.91], [-7.27, 0.27, 32.85], [-6.55, 2.52, 33.04], [-7.34, 3.62, 31.09], [-6.51, 5.89, 30.77], [-1.32, 5.01, 48.14], [-0.4, 0.37, 48.75], [-1.08, 1.35, 46.71], [-0.31, 3.57, 46.61], [-1.09, 4.69, 44.67], [-0.32, 0.27, 44.71], [-1.08, 1.35, 42.75], [-0.3, 3.57, 42.75], [-1.08, 4.67, 40.81], [-0.3, 0.25, 40.81], [-1.08, 1.35, 38.87], [-0.3, 3.57, 38.87], [-1.08, 4.67, 36.93], [-0.3, 0.25, 36.93], [-1.06, 1.28, 34.93], [-0.29, 3.5, 35.05], [-1.15, 4.62, 33.2], [-0.24, 0.13, 32.96], [-1.25, 6.74, 30.79], [-0.37, 3.46, 31.32]], "largest_force_eV_per_A": 0.073}, "notes_on_the_results": {"warnings": ["Alone, the slab of RuSi has states deep in its gap, as a face that isn't fully reconstructed does. Its bare levels, the dipole and the work may therefore be far from a real surface's, and so may the line-up where the crystals hardly bond.", "The joined cell has next to no gap in r²SCAN, so the offsets depend on how the states there are filled.", "The joined cell has rearranged, moving an atom of Al in AlP by 1.3 Å, and another search could end elsewhere."]}, "run_times": ["structure search with the learned potential PET-MAD and D3 (172 atoms): 219 s on 16 vCPUs (Intel Xeon).", "r²SCAN+rVV10 potentials and edges of a bulk crystal in our DFT code, 2 runs (2 to 8 atoms): 6 to 12 s each on 16 vCPUs (AMD EPYC).", "HSE06 band edges of a bulk crystal in our DFT code, 2 runs (2 to 8 atoms): 4 to 9 s each on 16 vCPUs (AMD EPYC).", "r²SCAN+rVV10 relaxation of a slab in our DFT code, 3 runs (60 to 172 atoms): 20 to 734 s each on 16 vCPUs (AMD EPYC).", "r²SCAN+rVV10 single point of a slab in our DFT code, 3 runs (60 to 172 atoms): 25 to 133 s each on 16 vCPUs (AMD EPYC, Intel Xeon)."]}